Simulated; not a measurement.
{"property": "segregation of a dopant, solute or vacancy to a planar fault", "host": "Al3Sc", "host_structure": "L1₂", "fault": "superlattice intrinsic stacking fault on (1 1 1), with a shift of 1/3[-1 -1 2]", "guest": "Mn on a site of Al", "series": ["Guests on sites of Al at the superlattice intrinsic stacking fault on (1 1 1), with a shift of 1/3[-1 -1 2] in L1₂ Al3Sc"], "definition": "A segregation energy is that of the cell with the guest at a site, less that with it at the reference, 10.6 Å from the fault's middle. A negative one means that the fault binds the guest.", "method": "r²SCAN, with plane waves and PAW, in a fixed periodic cell of 120 sites, in which the faults lie 24 Å apart and the guest 10.0 Å from its images. The learned potential PET-MAD, which knows no charge, relaxed 15 starts, with the guest or its neighbours pushed off each site. r²SCAN relaxed every atom, from each ideal site, keeping each start's symmetry. The plane waves faded out smoothly about a cutoff of 480 eV, with Gaussian smearing of 0.2 eV, and energies are taken to zero width. It was relaxed on 3×3×1 k-points, and its energy is on 7×7×2. The DFT code's search for lower electronic states ran on each final structure, on the coarser mesh, and included magnetic ones. PBEsol and RPBE repeated the main sites as single points on r²SCAN's structures, at 360 and 360 eV. The structures were scaled by 0.996 for PBEsol and 1.013 for RPBE, which brings the pure host to that functional's own volume. There is no spin–orbit coupling, and no vibration or temperature. Neighbours are listed out to 3.53 Å, or to 1.22 times the nearest one's distance if that is more.", "known_errors": "These segregation energies haven't been checked against measurements. Wider or longer cells, or denser k-meshes, moved the energies of ten substitutional solutes in nonmagnetic elemental metals by 0.005 eV (5%) on average, and at most by 0.02. Larger cells weren't tried in compounds. A search with three times the starts and no symmetry changed one of 13 cases drawn at random, none of them an interstitial, by over 0.01 eV. That was Ni in TiN, by 0.06, which can leave its site in several directions. A metal's expansion is an estimate, corrected by the finer mesh's stress and a guessed stiffness, and can differ by 0.05 Å from its relaxed structure's.", "doubts": ["Some of these results are doubtful; see the notes after them."], "segregation_energy_on_the_site_nearest_the_fault's_middle_eV": {"r2SCAN": -0.165, "PBEsol": -0.203, "RPBE": -0.148}, "agreement": "The methods agree on the sign. They span 0.055, or 32% of their mean size.", "sites": [{"height_ang": 1.16, "segregation_energy_eV": {"r2SCAN": -0.165, "PBEsol": -0.203, "RPBE": -0.148}, "r2SCAN": {"without_the_guest": {"neighbours_ang": "2 Al at 2.744, 2 Al at 2.832, 2 Al at 2.854, 2 Sc at 2.891, 1 Sc at 2.910, 1 Sc at 2.919, 2 Al at 3.036", "bader_charge_e": -0.47}, "neighbours_ang": "2 Al at 2.729, 2 Al at 2.790, 2 Al at 2.838, 1 Sc at 2.891, 2 Al at 2.904, 1 Sc at 2.935, 2 Sc at 2.945", "move_off_the_site_ang": 0.09, "bader_charge_e": -0.45, "moment_muB": 3.58, "segregation_on_the_coarser_mesh_eV": -0.144}}, {"height_ang": 3.5, "segregation_energy_eV": {"r2SCAN": -0.083, "PBEsol": -0.097, "RPBE": -0.081}, "r2SCAN": {"without_the_guest": {"neighbours_ang": "2 Al at 2.854, 2 Al at 2.877, 1 Sc at 2.881, 2 Al at 2.886, 3 Sc at 2.890, 2 Al at 2.903", "bader_charge_e": -0.37}, "neighbours_ang": "2 Al at 2.780, 2 Al at 2.823, 2 Al at 2.835, 2 Al at 2.848, 1 Sc at 2.925, 2 Sc at 2.939, 1 Sc at 2.950", "move_off_the_site_ang": 0.03, "bader_charge_e": -0.37, "moment_muB": 3.61, "segregation_on_the_coarser_mesh_eV": -0.082}}, {"height_ang": 5.86, "segregation_energy_eV": {"r2SCAN": -0.023}, "r2SCAN": {"without_the_guest": {"neighbours_ang": "6 Al at 2.888, 4 Sc at 2.892, 2 Al at 2.891", "bader_charge_e": -0.43}, "neighbours_ang": "2 Al at 2.827, 6 Al at 2.831, 3 Sc at 2.939, 1 Sc at 2.944", "move_off_the_site_ang": 0.0, "bader_charge_e": -0.38, "moment_muB": 3.65, "segregation_on_the_coarser_mesh_eV": -0.029}}, {"height_ang": 8.22, "segregation_energy_eV": {"r2SCAN": -0.02}, "r2SCAN": {"without_the_guest": {"neighbours_ang": "8 Al at 2.890, 3 Sc at 2.891, 1 Sc at 2.902", "bader_charge_e": -0.42}, "neighbours_ang": "6 Al at 2.831, 2 Al at 2.836, 3 Sc at 2.938, 1 Sc at 2.949", "move_off_the_site_ang": 0.0, "bader_charge_e": -0.36, "moment_muB": 3.66, "segregation_on_the_coarser_mesh_eV": -0.019}}, {"height_ang": 10.58, "role": "the reference", "stands_at_eV": 0.0, "r2SCAN": {"without_the_guest": {"neighbours_ang": "8 Al at 2.891, 4 Sc at 2.890", "bader_charge_e": -0.42}, "neighbours_ang": "6 Al at 2.832, 2 Al at 2.835, 3 Sc at 2.936, 1 Sc at 2.942", "move_off_the_site_ang": 0.0, "bader_charge_e": -0.36, "moment_muB": 3.67}}], "change_in_the_fault's_energy_for_each_percent_of_those_sites_mJ_per_m2": {"about": "It's an estimate for dilute guests spread at random, with no segregation. One part sums the energies on the 6 atomic planes of Al nearest the fault, and is uncertain by about 2.0, from the reference alone. The other is from the fault's own stress, as each per cent changes the lattice by +0.011%, taken as alike along all axes.", "r2SCAN": -9.4, "its_parts": {"from_the_sites": -9.0, "from_the_lattice": -0.4}}, "relaxation_volume_at_the_reference_from_the_cell's_pressure_r2SCAN_ang3": 0.7, "clean_fault_r2SCAN": {"energy_mJ_per_m2": 224, "expansion_along_the_normal_ang": -0.08, "volume_for_each_site_ang3": 17.03}, "perfect_crystal_r2SCAN": {"space_group": "Pm-3m (221)", "unstrained_cell_to_which_the_indices_refer": {"a_ang": 4.087, "b_ang": 4.087, "c_ang": 4.087, "alpha": 90.0, "beta": 90.0, "gamma": 90.0}, "bulk_modulus_at_fixed_shape_and_sites_GPa": 94}, "structures_r2SCAN": {"about": "The atoms are those nearest the guest, in Å from it, with z along the fault's normal.", "cell_ang": [[8.669, -5.005, 0.0], [0.0, 10.01, 0.0], [-2.89, -1.668, 23.551]], "at_a_height_of_1.16_ang": ["Mn 0.000 0.000 0.000", "Al -1.392 2.346 0.024", "Al -2.728 0.032 0.024", "Al -0.049 1.602 -2.282", "Al -1.413 -0.758 -2.283", "Al 0.002 1.636 2.316", "Al -1.418 -0.822 2.319", "Sc 1.463 -0.845 -2.346", "Al 2.903 0.031 0.025", "Al 1.423 -2.532 0.026", "Sc 1.455 -0.844 2.406", "Sc 1.472 2.549 0.000", "Sc -1.473 -2.551 0.000", "Al -2.806 1.620 -2.316", "Al 2.879 1.672 2.368", "Al -2.886 1.664 2.366", "Al -0.011 -3.335 2.368", "Al 2.964 1.623 -2.325", "Al 0.076 -3.380 -2.325", "Al 0.004 0.000 -4.666", "Al 4.331 2.405 0.027", "Al 0.081 -4.955 0.026", "Sc -1.443 4.167 -2.280", "Al 4.336 -0.757 -2.317", "Al 2.825 -3.376 -2.316", "Sc -4.310 2.486 0.000", "Sc -1.449 4.163 2.346", "Sc -4.333 -0.832 2.346", "Sc -1.444 0.833 4.713", "Al -2.883 -3.333 2.371"], "at_the_reference": ["Mn 0.000 0.000 0.000", "Al -0.002 -1.634 -2.311", "Al -2.832 0.001 0.002", "Al 2.832 0.001 0.003", "Al 0.001 1.636 2.313", "Al 1.415 0.819 -2.313", "Al 1.416 -2.454 0.003", "Al -1.416 2.456 0.000", "Al -1.416 -0.819 2.317", "Sc -1.469 0.849 -2.396", "Sc -1.468 -2.543 0.001", "Sc 1.469 2.544 0.000", "Sc 1.468 -0.848 2.404", "Al 2.885 -1.665 -2.359", "Al -2.889 -1.665 -2.359", "Al -0.001 3.335 -2.359", "Al 2.886 1.668 2.362", "Al -0.001 -3.334 2.362", "Al -2.888 1.668 2.362", "Sc 4.331 0.834 -2.355", "Sc 1.444 -4.168 -2.355", "Sc -4.332 -0.833 2.362", "Sc -1.442 0.834 4.719", "Al 0.000 -5.004 0.003", "Al 0.002 1.668 -4.719", "Al 2.887 3.335 -2.365", "Al -2.887 -3.334 2.368", "Al -4.335 -2.502 0.001", "Sc -1.445 4.170 2.362", "Al -1.444 -0.837 -4.719"]}, "notes_on_the_results": {"doubts": ["In PBEsol the largest moments at the main sites are 2.91, 2.73 and 2.85 μB, unlike r²SCAN's, so its energies are of another magnetic state."]}, "run_times": ["r²SCAN relaxation of the perfect crystal, in the DFT code (4 atoms): 14 s on 8 vCPUs (AMD EPYC).", "a search of a boundary's structures on the learned potential PET-MAD (40 atoms): 38 s on 16 vCPUs (Intel Xeon).", "r²SCAN relaxation of a fault, with single points of it and of the perfect crystal, in the DFT code (40 atoms): 290 s on 16 vCPUs (AMD EPYC).", "a search of a guest's sites and forms on the learned potential PET-MAD (120 atoms): 46 s on 16 vCPUs (AMD EPYC).", "r²SCAN runs of the wide cell without a guest, in the DFT code, 2 runs (120 atoms): 127 to 149 s each on 16 vCPUs (AMD EPYC, Intel Xeon).", "r²SCAN relaxation and single point of a guest at one site, in the DFT code, 5 runs (120 atoms): 502 to 2,320 s each on 32 vCPUs (AMD EPYC, Intel Xeon).", "PBEsol search for the perfect crystal's volume, in the DFT code (4 atoms): 5 s on 8 vCPUs (AMD EPYC).", "PBEsol single points on r²SCAN's structures, in the DFT code, 3 runs (120 atoms): 318 to 1,094 s each on 16 vCPUs (AMD EPYC, Intel Xeon 6975P-C, Intel Xeon Platinum 8259CL).", "RPBE search for the perfect crystal's volume, in the DFT code (4 atoms): 6 s on 8 vCPUs (AMD EPYC).", "RPBE single points on r²SCAN's structures, in the DFT code, 3 runs (120 atoms): 382 to 667 s each on 16 vCPUs (AMD EPYC, AMD EPYC 9755)."]}